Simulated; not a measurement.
{"subject": "Diffusion of the Ni interstitial along the coincidence interface of Si-terminated NiSi2(111) with Ti-terminated TiN(111)", "series": ["Interstitials diffusing along the coincidence interface of Si-terminated NiSi2(111) with Ti-terminated TiN(111), in which the moving element changes", "Diffusion of the Ni interstitial along interfaces of NiSi2 (fluorite), in which the liner or cap changes"], "method": "Plane-wave PAW r²SCAN, at a cutoff of 510 eV, with no spin–orbit coupling, zero-point energy, tunnelling or entropy. The periodic cell has 189 sites and one defect, 10.1 Å from its images. Its size is fixed, as are the atoms at its second interface, 16.0 Å away through the NiSi2 and 9.5 Å on the other side. The perfect crystal's cell has 96 sites, and meshes that are about as dense. A learned potential proposed the defect's forms and the hops between them, some of several atoms at once, from 4.5 Å into the NiSi2, where heights are negative, to 1.0 Å beyond the interface. An optimiser of ours then relaxed on r²SCAN's forces the forms that might be lowest, and the forms and saddles of the lowest routes, aiming at 0.03 eV/Å, on 4 k-points and with a Gaussian smearing of 0.25 eV. Those runs had no spin. Hops in which atoms pass from site to site in a ring round the cell, or that take an antisite about half its width from the rest of the defect, were left out. Each relaxed hop was traced from end to end, in steps that move no atom by more than about 1 Å, so a short one may have no points but its ends and its top. No frequencies were calculated. Each energy is a single point on 27 k-points, with a search for lower electronic states, extrapolated from a smearing of 0.15 eV. There the program solves a few k-points and interpolates to the rest, and the search's trials take a coarser mesh. The other methods are such single points on r²SCAN's deciding structures, on 27 k-points, scaled to their own volume of NiSi2: PBEsol (480 eV, lengths × 1.0007) and RPBE (480 eV, lengths × 1.0174). Lengths, charges and moments are r²SCAN's. A route is a chain of hops that carries the defect on without end, at least partly along the named direction, and its migration barrier is its highest point over that defect's lowest form. Forms with Ni on the other element's site, beside an extra atom of that, were sought too, and a barrier counts from one if it's lowest. Hops to them weren't sought systematically, though any that turned up count, and that atom wasn't followed away. The clean interface has the crystal's composition, and a strongly bound defect may mean that a real one doesn't. Each migration barrier counts from the lowest state in its own cell, so where the interface binds the mover it can have a higher one than the crystal and still carry more.", "known_errors": "In random cases without a gap, a second search, twice as hard and on another potential, changed the easiest direction's value by 0.03 eV on average (2% of the mean value), and by over 0.1 eV in 4 of 32, and the other direction's by 0.02 eV on average (1% of the mean value), and by over 0.1 eV in 3 of 32. In tests, mostly of metals' grain boundaries, a new search in a cell of about twice the area changed the easiest direction's value by 0.15 eV on average (8% of the mean value), and by over 0.1 eV in 7 of 12, and the other direction's by 0.13 eV on average (6% of the mean value), and by over 0.1 eV in 3 of 11. One ordered boundary or interface at 0 K isn't a real one, which is more disordered and has many routes. ", "lab_check": "This sort missed its lab check, of activation energies along wires' interfaces. Differences between liners or caps were off by 0.39 eV, or 128% of their measured size. Real liners and caps are often amorphous, and ours are crystals.", "clean_interface": {"method": "r²SCAN", "surface_cells_of_wire_and_partner": [7, 12], "angle_between_their_shortest_lattice_vectors_deg": 10.9, "wire_strain_percent": 0, "partner_principal_strains_percent": [-2.8, -2.8], "wire_thickness_A": 16.0, "partner_thickness_A": 9.5, "wire_atoms_in_a_full_layer": 21, "wire_atoms_added_at_the_interface": 0, "wires_outer_layers": [{"atoms": 21, "spacing_from_the_partners_first_layer_A": 2.79}], "pairs_across_the_interface": {"Ni-N": {"shortest_A": 3.99}, "Ni-Ti": {"shortest_A": 2.99, "within_3.41_A": {"pairs_per_nm2": 13.7, "mean_A": 3.09}}, "Si-N": {"shortest_A": 3.36}, "Si-Ti": {"shortest_A": 2.43, "within_3.25_A": {"pairs_per_nm2": 27.3, "mean_A": 2.75}}}, "a_layer_of_the_wire": "It has 3 planes, over which its values are means. The outermost plane is 2.09 Å from the partner's first layer.", "work_of_separation_J_m2": 3.46, "work_of_adhesion_against_a_perfect_face_J_m2": 3.46, "work_of_parting_one_layer_within_the_wire_J_m2": 2.17, "found_by": "learned potentials' searches over translations and the number of the wire's formula units, with the lowest forms relaxed in r²SCAN. The orientation and termination were chosen, and the interface was kept sharp."}, "doubts": ["Some of these results are doubtful; see the notes after them."], "in_the_perfect_crystal": [{"defect": "the Ni interstitial", "searched": {"PET-MAD": {"starts": 144, "forms": 6, "paths": 185}, "r²SCAN": {"forms": 6, "paths": 1}}, "forms": [{"form": "A", "atoms_between_sites": ["Ni"], "Ni_atom_farthest_off_a_site": {"neighbours_A": {"Si": [2.4, 2.4, 2.41, 2.41, 2.41, 2.41, 2.42, 2.42], "Ni": [2.71, 2.71, 2.71, 2.71, 2.72, 2.73]}, "next_atom_beyond_those_A": 4.46, "Voronoi_volume_A3": 10.6, "from_the_nearest_Ni_site_A": 2.68, "Bader_charge_e": -0.13}, "host_atoms_well_off_their_sites": 1, "over_the_lowest_form_eV": {"r²SCAN": 0.0}}, {"form": "B", "antisites": ["Ni on Si"], "atoms_between_sites": ["Si"], "Ni_atom_farthest_off_a_site": {"neighbours_A": {"Si": [2.14, 2.35, 2.35, 2.35], "Ni": [2.31, 2.56, 2.56, 2.56]}, "next_atom_beyond_those_A": 3.06, "Voronoi_volume_A3": 12.9, "from_the_nearest_Ni_site_A": 1.98, "Bader_charge_e": -0.4}, "host_atoms_well_off_their_sites": 2, "over_the_lowest_form_eV": {"r²SCAN": 1.45}}, {"form": "C", "antisites": ["Ni on Si", "Si on Ni"], "atoms_between_sites": ["Ni"], "Ni_atom_farthest_off_a_site": {"neighbours_A": {"Si": [2.28, 2.28, 2.29, 2.3, 2.49, 2.5, 2.57], "Ni": [2.48, 2.54, 2.69, 2.7, 2.78, 2.79]}, "next_atom_beyond_those_A": 3.15, "Voronoi_volume_A3": 10.5, "from_the_nearest_Ni_site_A": 2.4, "Bader_charge_e": -0.3}, "host_atoms_well_off_their_sites": 3, "over_the_lowest_form_eV": {"r²SCAN": 1.47}}, {"form": "D", "antisites": ["Ni on Si", "Si on Ni"], "atoms_between_sites": ["Ni"], "Ni_atom_farthest_off_a_site": {"neighbours_A": {"Si": [2.16, 2.27, 2.28, 2.31, 2.47, 2.67, 2.68, 2.76], "Ni": [2.43, 2.56, 2.57]}, "next_atom_beyond_those_A": 3.03, "Voronoi_volume_A3": 10.6, "from_the_nearest_Ni_site_A": 2.25, "Bader_charge_e": -0.47}, "host_atoms_well_off_their_sites": 3, "over_the_lowest_form_eV": {"r²SCAN": 1.68}}, {"form": "E", "antisites": ["Ni on Si", "Ni on Si", "Si on Ni"], "atoms_between_sites": ["Si"], "Ni_atom_farthest_off_a_site": {"neighbours_A": {"Si": [2.25, 2.52, 2.52, 2.65, 2.65, 2.67, 2.68], "Ni": [2.5, 2.51, 2.51]}, "next_atom_beyond_those_A": 3.42, "Voronoi_volume_A3": 13.8, "from_the_nearest_Ni_site_A": 2.27, "Bader_charge_e": -0.13}, "host_atoms_well_off_their_sites": 4, "over_the_lowest_form_eV": {"r²SCAN": 3.0}}, {"form": "F", "atoms_between_sites": ["Ni", "Ni"], "Ni_atom_farthest_off_a_site": {"neighbours_A": {"Si": [2.37, 2.37, 2.39, 2.39, 2.41, 2.41, 2.42, 2.43], "Ni": [2.66, 2.68, 2.7, 2.72, 2.75]}, "next_atom_beyond_those_A": 3.82, "Voronoi_volume_A3": 10.6, "from_the_nearest_Ni_site_A": 2.68, "Bader_charge_e": -0.23}, "host_atoms_well_off_their_sites": 2, "over_the_lowest_form_eV": {"r²SCAN": 3.05}}], "main_hops": [{"hop": 1, "between_forms": ["A", "B"], "atoms_that_move_A": [["Ni", 2.24], ["Si", 1.77]], "Ni_at_the_top": {"neighbours_A": {"Si": [2.15, 2.24, 2.24, 2.37], "Ni": [2.35, 2.4, 2.41]}, "next_atom_beyond_those_A": 3.03, "Voronoi_volume_A3": 12.7, "Bader_charge_e": -0.5}, "top_over_its_two_ends_eV": {"r²SCAN": [1.69, 0.24]}, "top_over_the_lowest_form_eV": {"r²SCAN": 1.69}}], "lowest_route_in_any_direction": {"hops_in_a_repeat": 2, "repeat_A": 3.8, "highest_hop": 1, "migration_barrier_eV": {"r²SCAN": 1.69, "PBEsol": 1.6, "RPBE": 1.4}}}], "at_the_interface": [{"defect": "the Ni interstitial", "searched": {"PET-MAD": {"starts": 228, "forms": 69, "paths": 661}, "r²SCAN": {"forms": 10, "paths": 4, "further_tops_looked_at": 9}}, "forms": [{"form": "A", "atoms_between_sites": ["Ni"], "Ni_atom_farthest_off_a_site": {"height_A": -2.9, "neighbours_A": {"Si": [2.14, 2.35, 2.35, 2.36], "Ni": [2.31, 2.58, 2.58, 2.59]}, "next_atom_beyond_those_A": 3.11, "Voronoi_volume_A3": 13.0, "from_the_nearest_Ni_site_A": 2.07, "Bader_charge_e": -0.44}, "host_atoms_well_off_their_sites": 1, "over_the_lowest_form_eV": {"r²SCAN": 0.0}}, {"form": "B", "antisites": ["Ni on Si"], "atoms_between_sites": ["Si"], "Ni_atom_farthest_off_a_site": {"height_A": -4.06, "neighbours_A": {"Si": [2.25, 2.36, 2.5, 2.58, 2.61, 2.7], "Ni": [2.5, 2.53, 2.58, 2.67]}, "next_atom_beyond_those_A": 3.73, "Voronoi_volume_A3": 13.1, "from_the_nearest_Ni_site_A": 2.3}, "host_atoms_well_off_their_sites": 2, "over_the_lowest_form_eV": {"r²SCAN": 0.43}}, {"form": "C", "antisites": ["Ni on Si"], "atoms_between_sites": ["Si", "Si"], "Ni_atom_farthest_off_a_site": {"height_A": -2.85, "neighbours_A": {"Si": [2.16, 2.3, 2.48, 2.5, 2.67], "Ni": [2.35, 2.54, 2.55, 2.63]}, "next_atom_beyond_those_A": 2.96, "Voronoi_volume_A3": 13.1, "from_the_nearest_Ni_site_A": 2.07, "Bader_charge_e": -0.33}, "host_atoms_well_off_their_sites": 2, "over_the_lowest_form_eV": {"r²SCAN": 0.44}}, {"form": "D", "atoms_between_sites": ["Ni", "Si"], "Ni_atom_farthest_off_a_site": {"height_A": -2.93, "neighbours_A": {"Si": [2.12, 2.32, 2.38, 2.4], "Ni": [2.3, 2.56, 2.6, 2.63]}, "next_atom_beyond_those_A": 3.05, "Voronoi_volume_A3": 13.3, "from_the_nearest_Ni_site_A": 2.06, "Bader_charge_e": -0.43}, "host_atoms_well_off_their_sites": 2, "over_the_lowest_form_eV": {"r²SCAN": 0.47}}, {"form": "E", "atoms_between_sites": ["Ni"], "Ni_atom_farthest_off_a_site": {"height_A": -0.76, "neighbours_A": {"Si": [2.14, 2.28, 2.39, 2.62], "Ti": [2.32, 2.62], "Ni": [2.37, 2.52, 2.67]}, "next_atom_beyond_those_A": 2.96, "Voronoi_volume_A3": 11.5, "from_the_nearest_Ni_site_A": 1.92, "Bader_charge_e": -0.9}, "host_atoms_well_off_their_sites": 1, "over_the_lowest_form_eV": {"r²SCAN": 0.48}}, {"form": "F", "antisites": ["Ni on Si"], "atoms_between_sites": ["Si", "Si"], "Ni_atom_farthest_off_a_site": {"height_A": -3.99, "neighbours_A": {"Si": [2.27, 2.39, 2.4, 2.64, 2.71, 2.71], "Ni": [2.51, 2.51, 2.59, 2.64]}, "next_atom_beyond_those_A": 3.62, "Voronoi_volume_A3": 13.3, "from_the_nearest_Ni_site_A": 2.21, "Bader_charge_e": -0.18}, "host_atoms_well_off_their_sites": 2, "over_the_lowest_form_eV": {"r²SCAN": 0.51}}, {"form": "G", "antisites": ["Ni on Si"], "atoms_between_sites": ["Si", "Si"], "Ni_atom_farthest_off_a_site": {"height_A": -2.83, "neighbours_A": {"Si": [2.16, 2.31, 2.47, 2.58, 2.59, 2.9], "Ni": [2.36, 2.44, 2.63, 2.67]}, "next_atom_beyond_those_A": 3.55, "Voronoi_volume_A3": 13.2, "from_the_nearest_Ni_site_A": 2.16, "Bader_charge_e": -0.32}, "host_atoms_well_off_their_sites": 2, "over_the_lowest_form_eV": {"r²SCAN": 0.67}}, {"form": "H", "atoms_between_sites": ["Ni", "Si", "Si"], "Ni_atom_farthest_off_a_site": {"height_A": -2.58, "neighbours_A": {"Si": [2.29, 2.31, 2.35, 2.48, 2.48, 2.55], "Ni": [2.48, 2.51, 2.75, 2.84]}, "next_atom_beyond_those_A": 3.21, "Voronoi_volume_A3": 12.6, "from_the_nearest_Ni_site_A": 2.09, "Bader_charge_e": -0.21}, "host_atoms_well_off_their_sites": 2, "over_the_lowest_form_eV": {"r²SCAN": 0.68}}, {"form": "I", "atoms_between_sites": ["Ni"], "Ni_atom_farthest_off_a_site": {"height_A": -3.48, "neighbours_A": {"Si": [2.32, 2.34, 2.38, 2.42, 2.44, 2.47, 2.48, 2.49], "Ni": [2.59, 2.61, 2.62, 2.69, 2.83, 2.98]}, "next_atom_beyond_those_A": 4.33, "Voronoi_volume_A3": 10.6, "from_the_nearest_Ni_site_A": 2.53, "Bader_charge_e": -0.2}, "host_atoms_well_off_their_sites": 1, "over_the_lowest_form_eV": {"r²SCAN": 1.27}}], "main_hops": [{"hop": 1, "between_forms": ["H", "A"], "atoms_that_move_A": [["Si", 1.58], ["Ni", 1.54], ["Si", 0.8]], "Si_at_the_top": {"height_A": -1.84, "neighbours_A": {"Ni": [2.25, 2.32, 2.34, 2.39], "Si": [2.47, 2.62, 2.82]}, "next_atom_beyond_those_A": 2.89, "Voronoi_volume_A3": 14.2, "Bader_charge_e": 0.28}, "top_over_its_two_ends_eV": {"r²SCAN": [0.39, 1.07]}, "top_over_the_lowest_form_eV": {"r²SCAN": 1.07}}, {"hop": 2, "between_forms": ["C", "H"], "atoms_that_move_A": [["Ni", 2.63]], "Ni_at_the_top": {"height_A": -2.86, "neighbours_A": {"Si": [2.17, 2.2, 2.43, 2.45], "Ni": [2.4, 2.5, 2.53]}, "next_atom_beyond_those_A": 2.93, "Voronoi_volume_A3": 13.7, "Bader_charge_e": -0.36}, "top_over_its_two_ends_eV": {"r²SCAN": [0.87, 0.63]}, "top_over_the_lowest_form_eV": {"r²SCAN": 1.31}}, {"hop": 3, "between_forms": ["I", "C"], "atoms_that_move_A": [["Ni", 2.28], ["Si", 1.82], ["Si", 0.8]], "Ni_at_the_top": {"height_A": -3.21, "neighbours_A": {"Si": [2.23, 2.33, 2.34, 2.38, 2.5, 2.55, 2.61], "Ni": [2.49, 2.53, 2.6]}, "next_atom_beyond_those_A": 2.87, "Voronoi_volume_A3": 11.1, "Bader_charge_e": -0.29}, "top_over_its_two_ends_eV": {"r²SCAN": [0.43, 1.25]}, "top_over_the_lowest_form_eV": {"r²SCAN": 1.7}}, {"hop": 4, "between_forms": ["C", "I"], "atoms_that_move_A": [["Ni", 2.18], ["Si", 1.84], ["Si", 0.83]], "Ni_at_the_top": {"height_A": -3.14, "neighbours_A": {"Si": [2.24, 2.27, 2.31, 2.32, 2.5, 2.54, 2.66], "Ni": [2.55, 2.59, 2.6]}, "next_atom_beyond_those_A": 2.85, "Voronoi_volume_A3": 11.0, "Bader_charge_e": -0.38}, "top_over_its_two_ends_eV": {"r²SCAN": [1.27, 0.44]}, "top_over_the_lowest_form_eV": {"r²SCAN": 1.71}}], "lowest_route_along_[-101]": {"hops_in_a_repeat": 6, "repeat_A": {"[-101]": 9.52, "[1-21]": 3.3}, "highest_hop": 4, "migration_barrier_eV": {"r²SCAN": 1.71, "PBEsol": 1.59, "RPBE": 1.47}}, "lowest_route_along_[1-21]": {"hops_in_a_repeat": 6, "repeat_A": {"[-101]": 9.52, "[1-21]": 3.3}, "highest_hop": 4, "migration_barrier_eV": {"r²SCAN": 1.71, "PBEsol": 1.59, "RPBE": 1.47}}}], "result": {"in the perfect crystal": {"migration_barrier_eV": {"r²SCAN": 1.69, "PBEsol": 1.6, "RPBE": 1.4}}, "along [-101]": {"migration_barrier_eV": {"r²SCAN": 1.71, "PBEsol": 1.59, "RPBE": 1.47}}, "along [1-21]": {"migration_barrier_eV": {"r²SCAN": 1.71, "PBEsol": 1.59, "RPBE": 1.47}}, "segregation_energy_eV_negative_if_bound": {"r²SCAN": -1.77, "PBEsol": -1.71, "RPBE": -1.68}, "easiest_top_over_the_lowest_state_in_the_perfect_crystal_eV": {"r²SCAN": -0.06, "PBEsol": -0.12, "RPBE": -0.2}, "easiest_direction_less_the_perfect_crystal_eV": {"r²SCAN": 0.02, "PBEsol": -0.01, "RPBE": 0.07}, "agreement": "In RPBE the migration barrier is higher along the interface. In r²SCAN and PBEsol the difference is within 0.05 eV of zero. They span 0.08 eV, or 114% of the largest.", "with_the_segregation_energy_counted": {"about": "That difference plus the segregation energy is the change in the activation energy of the flux that this defect carries, while it's dilute and in equilibrium with the perfect crystal. A strongly bound one soon fills its sites, and then gains less. Another defect may carry more.", "easiest_direction_less_the_perfect_crystal_eV": {"r²SCAN": -1.75, "PBEsol": -1.72, "RPBE": -1.61}, "agreement": "The methods agree on the sign. In r²SCAN, PBEsol and RPBE that flux has a lower activation energy along the interface. They span 0.14 eV, or 8% of the largest."}, "log10_rates": {"about": "The common logarithm of (kT/h) exp(−E/kT), per second, with that migration barrier as E. The prefactor is assumed, and entropies and correlation are left out, so it may be off by a few powers of ten. It's for a defect that is already there.", "at_100_C": {"easiest direction": {"r²SCAN": -10.2, "PBEsol": -8.6, "RPBE": -7.0, "spread": 3.2}, "perfect crystal": {"r²SCAN": -9.9, "PBEsol": -8.7, "RPBE": -6.0, "spread": 3.9}}, "at_400_C": {"easiest direction": {"r²SCAN": 0.3, "PBEsol": 1.2, "RPBE": 2.1, "spread": 1.8}, "perfect crystal": {"r²SCAN": 0.5, "PBEsol": 1.2, "RPBE": 2.7, "spread": 2.2}}}}, "structures": {"of": "the Ni interstitial, at the interface, relaxed in r²SCAN", "cell_A": [[9.52, 3.2978, 0.0], [-7.616, 6.5957, 0.0], [0.0, 0.0, 25.4852]], "interface_at_z_A": 12.74, "symbols": "Si Si Si Si Si Si Si Si Si Si Si Si Si Si N N N N N N N N N N N N Ti Ti Ti Ti Ti Ti Ti Ti Ti Ti Ti Ti Ni Ni Ni Ni Ni Ni Ni Si Si Si Si Si Si Si Si Si Si Si Si Si Si Si Si Si Si Si Si Si Si Si Si Si Si Si Si Si Si Si Si Si Si Si Si Si Si Si Si Si Si Si Si Si Si Si Si Si Si Si Si Si Si Si Si Ti Ti Ti Ti Ti Ti Ti Ti Ti Ti Ti Ti N N N N N N N N N N N N Ti Ti Ti Ti Ti Ti Ti Ti Ti Ti Ti Ti N N N N N N N N N N N N Ti Ti Ti Ti Ti Ti Ti Ti Ti Ti Ti Ti Ni Ni Ni Ni Ni Ni Ni Ni Ni Ni Ni Ni Ni Ni Ni Ni Ni Ni Ni Ni Ni Ni Ni Ni Ni Ni Ni Ni Ni", "lowest_form_A": [[1.29, 8.69, 23.22], [-2.55, 2.26, 23.27], [-4.46, 5.4, 23.24], [1.12, 2.34, 23.24], [-0.52, 5.67, 23.22], [5.2, 2.33, 23.24], [3.0, 5.61, 23.22], [6.96, 3.38, 24.75], [5.09, 6.66, 24.75], [-6.36, 6.67, 24.65], [-0.66, 3.34, 24.75], [-2.57, 6.65, 24.65], [3.17, 3.35, 24.65], [1.26, 6.66, 24.87], [-0.64, 4.45, 20.0], [3.16, 1.16, 19.83], [2.24, 3.92, 19.96], [1.26, 6.66, 20.04], [-1.6, 7.17, 19.96], [5.09, 3.35, 19.92], [4.12, 6.12, 20.0], [7.91, 2.81, 20.0], [-2.55, 2.26, 19.97], [-3.52, 4.99, 19.92], [-6.39, 5.58, 19.96], [0.3, 1.74, 19.92], [-0.97, 2.77, 21.22], [-4.78, 6.15, 20.97], [1.93, 2.24, 20.97], [0.98, 4.98, 21.21], [-1.94, 5.49, 21.11], [4.71, 1.68, 20.97], [3.86, 4.47, 21.11], [-0.06, 7.73, 21.21], [6.62, 3.93, 21.22], [-3.79, 3.37, 21.22], [2.85, 7.26, 21.21], [-0.06, 0.11, 21.11], [-0.62, 7.78, 24.16], [5.04, 4.51, 23.9], [3.16, 7.72, 24.16], [-0.69, 1.12, 23.9], [-2.49, 4.45, 23.9], [3.16, 1.16, 23.7], [1.22, 4.47, 24.16], [3.15, 7.75, 0.9], [-0.65, 1.16, 0.75], [-2.55, 4.46, 0.75], [3.16, 1.16, 0.65], [1.25, 4.47, 0.9], [-0.64, 7.76, 0.9], [5.06, 4.46, 0.75], [1.26, 8.88, 2.37], [-2.55, 2.26, 2.42], [-4.47, 5.55, 2.33], [1.26, 2.28, 2.33], [-0.67, 5.55, 2.37], [5.08, 2.25, 2.33], [3.18, 5.54, 2.37], [5.08, 6.64, 3.91], [-6.37, 6.68, 3.88], [-0.67, 3.36, 3.91], [-2.57, 6.64, 3.88], [3.19, 3.35, 3.88], [1.26, 6.66, 3.98], [6.98, 3.38, 3.91], [3.15, 7.75, 5.49], [-0.61, 1.17, 5.47], [-2.58, 4.49, 5.47], [3.16, 1.16, 5.34], [1.25, 4.48, 5.49], [-0.63, 7.75, 5.49], [5.06, 4.42, 5.47], [-2.55, 2.26, 7.08], [-4.49, 5.55, 6.98], [1.27, 2.29, 6.98], [-0.65, 5.57, 7.04], [5.09, 2.24, 6.98], [3.16, 5.55, 7.04], [1.27, 8.86, 7.04], [5.07, 6.65, 8.49], [-6.23, 6.7, 8.71], [-0.65, 3.36, 8.49], [-2.65, 6.75, 8.71], [3.13, 3.23, 8.71], [1.26, 6.66, 8.7], [6.98, 3.36, 8.49], [-0.6, 1.13, 10.09], [-2.55, 4.52, 10.09], [3.16, 1.16, 11.98], [1.26, 4.47, 10.19], [-0.64, 7.75, 10.19], [5.02, 4.43, 10.09], [3.15, 7.75, 10.19], [-2.55, 2.26, 11.65], [-4.27, 5.28, 11.72], [0.92, 2.24, 11.72], [-0.64, 5.48, 11.67], [5.22, 2.56, 11.72], [3.23, 5.61, 11.67], [1.18, 8.89, 11.67], [-4.81, 6.12, 13.93], [-0.94, 2.86, 13.71], [-1.95, 5.58, 13.83], [4.75, 1.67, 13.93], [1.92, 2.28, 13.93], [0.96, 5.05, 13.73], [0.01, 7.72, 13.73], [3.79, 4.42, 13.83], [2.8, 7.21, 13.73], [0.02, 0.08, 13.83], [6.68, 3.86, 13.71], [-3.88, 3.36, 13.71], [-3.2, 6.63, 15.04], [0.61, 3.4, 14.97], [-0.32, 6.09, 14.96], [6.37, 2.25, 14.97], [3.51, 2.81, 15.04], [2.53, 5.57, 14.96], [1.56, 8.31, 14.96], [5.4, 4.99, 14.91], [-5.12, 4.43, 14.97], [1.56, 0.64, 15.04], [-1.28, 1.18, 14.9], [-2.26, 3.9, 14.9], [-3.5, 4.98, 16.2], [0.28, 1.72, 16.2], [-0.65, 4.45, 16.17], [-1.58, 7.2, 16.2], [3.16, 1.16, 16.24], [2.21, 3.93, 16.21], [1.25, 6.66, 16.19], [5.09, 3.37, 16.2], [4.12, 6.11, 16.17], [-6.38, 5.55, 16.21], [7.91, 2.81, 16.17], [-2.55, 2.26, 16.14], [-1.9, 5.54, 17.46], [1.87, 2.28, 17.46], [0.94, 5.02, 17.47], [-0.0, 7.75, 17.47], [4.77, 1.72, 17.46], [3.8, 4.48, 17.46], [2.83, 7.2, 17.47], [6.66, 3.92, 17.46], [-3.82, 3.34, 17.46], [-4.78, 6.08, 17.46], [-0.04, 0.06, 17.46], [-0.98, 2.81, 17.46], [-2.23, 3.9, 18.74], [1.55, 0.61, 18.69], [0.6, 3.38, 18.74], [-0.32, 6.11, 18.77], [-3.17, 6.64, 18.69], [3.48, 2.83, 18.69], [2.52, 5.57, 18.77], [6.36, 2.26, 18.74], [5.38, 5.01, 18.74], [-5.11, 4.43, 18.74], [1.57, 8.3, 18.77], [-1.29, 1.16, 18.74], [1.26, 6.66, 1.71], [6.97, 3.4, 1.59], [5.1, 6.63, 1.59], [-6.36, 6.7, 1.54], [-0.68, 3.34, 1.59], [-2.59, 6.64, 1.54], [3.19, 3.34, 1.54], [3.17, 5.54, 4.69], [1.26, 8.87, 4.69], [-2.55, 2.26, 4.77], [-4.49, 5.53, 4.63], [1.25, 2.31, 4.64], [-0.66, 5.55, 4.69], [5.11, 2.24, 4.64], [5.02, 4.41, 7.78], [3.13, 7.76, 7.83], [-0.58, 1.15, 7.78], [-2.57, 4.52, 7.78], [3.16, 1.16, 7.53], [1.27, 4.48, 7.83], [-0.64, 7.73, 7.83], [7.0, 3.41, 10.72], [5.09, 6.61, 10.72], [-4.45, 7.76, 9.84], [-0.71, 3.36, 10.72], [-2.47, 6.7, 11.12], [3.08, 3.41, 11.12], [1.26, 6.66, 11.08], [1.25, -0.03, 11.12]], "top_of_the_easiest_route_A": [[1.29, 8.69, 23.22], [-2.55, 2.26, 23.27], [-4.46, 5.4, 23.24], [1.12, 2.34, 23.24], [-0.52, 5.67, 23.22], [5.2, 2.33, 23.24], [3.0, 5.61, 23.22], [6.96, 3.38, 24.75], [5.09, 6.66, 24.75], [-6.36, 6.67, 24.65], [-0.66, 3.34, 24.75], [-2.57, 6.65, 24.65], [3.17, 3.35, 24.65], [1.26, 6.66, 24.87], [-0.64, 4.45, 20.0], [3.16, 1.16, 19.83], [2.24, 3.92, 19.96], [1.26, 6.66, 20.04], [-1.6, 7.17, 19.96], [5.09, 3.35, 19.92], [4.12, 6.12, 20.0], [7.91, 2.81, 20.0], [-2.55, 2.26, 19.97], [-3.52, 4.99, 19.92], [-6.39, 5.58, 19.96], [0.3, 1.74, 19.92], [-0.97, 2.77, 21.22], [-4.78, 6.15, 20.97], [1.93, 2.24, 20.97], [0.98, 4.98, 21.21], [-1.94, 5.49, 21.11], [4.71, 1.68, 20.97], [3.86, 4.47, 21.11], [-0.06, 7.73, 21.21], [6.62, 3.93, 21.22], [-3.79, 3.37, 21.22], [2.85, 7.26, 21.21], [-0.06, 0.11, 21.11], [-0.62, 7.78, 24.16], [5.04, 4.51, 23.9], [3.16, 7.72, 24.16], [-0.69, 1.12, 23.9], [-2.49, 4.45, 23.9], [3.16, 1.16, 23.7], [1.22, 4.47, 24.16], [3.17, 7.74, 0.9], [-0.64, 1.14, 0.75], [-2.53, 4.45, 0.75], [3.17, 1.15, 0.64], [1.27, 4.45, 0.9], [-0.63, 7.74, 0.9], [5.08, 4.46, 0.75], [1.28, 8.86, 2.35], [-2.53, 2.24, 2.4], [-4.46, 5.55, 2.35], [1.29, 2.26, 2.34], [-0.65, 5.53, 2.35], [5.09, 2.22, 2.35], [3.21, 5.53, 2.34], [5.12, 6.63, 3.91], [-6.33, 6.65, 3.88], [-0.62, 3.32, 3.92], [-2.54, 6.61, 3.89], [3.22, 3.32, 3.88], [1.3, 6.62, 3.96], [6.99, 3.34, 3.92], [3.18, 7.71, 5.47], [-0.57, 1.13, 5.44], [-2.53, 4.45, 5.44], [3.19, 1.13, 5.47], [1.31, 4.44, 5.45], [-0.6, 7.71, 5.49], [5.1, 4.39, 5.46], [-2.48, 2.22, 7.05], [-4.43, 5.53, 7.02], [1.35, 2.23, 7.03], [-0.59, 5.53, 7.02], [5.09, 2.19, 7.03], [3.22, 5.5, 6.98], [1.31, 8.8, 7.01], [5.14, 6.62, 8.42], [-6.22, 6.62, 8.7], [-0.57, 3.32, 8.47], [-2.56, 6.66, 8.7], [3.19, 3.15, 8.77], [1.25, 6.61, 8.65], [7.02, 3.32, 8.46], [-0.57, 1.03, 10.0], [-2.51, 4.43, 10.03], [3.17, 1.08, 11.76], [1.26, 4.26, 10.88], [-0.57, 7.64, 10.19], [5.12, 4.32, 10.08], [3.16, 7.68, 10.16], [-2.55, 2.18, 11.63], [-4.24, 5.21, 11.68], [0.77, 1.96, 11.79], [-0.68, 5.34, 11.74], [5.35, 2.38, 11.66], [3.39, 5.64, 11.82], [1.23, 8.82, 11.7], [-4.82, 6.13, 13.89], [-0.94, 2.86, 13.69], [-1.96, 5.57, 13.85], [4.71, 1.68, 13.89], [1.94, 2.29, 13.88], [0.95, 5.07, 13.78], [-0.02, 7.73, 13.75], [3.8, 4.43, 13.89], [2.78, 7.24, 13.76], [0.01, 0.09, 13.83], [6.68, 3.85, 13.72], [-3.89, 3.35, 13.68], [-3.22, 6.64, 15.02], [0.62, 3.4, 14.95], [-0.34, 6.1, 14.98], [6.34, 2.24, 14.97], [3.5, 2.81, 15.05], [2.53, 5.58, 14.98], [1.54, 8.31, 14.98], [5.4, 5.0, 14.92], [-5.12, 4.44, 14.96], [1.56, 0.65, 15.02], [-1.29, 1.18, 14.91], [-2.27, 3.9, 14.9], [-3.52, 4.99, 16.19], [0.28, 1.73, 16.18], [-0.65, 4.45, 16.18], [-1.6, 7.2, 16.2], [3.15, 1.16, 16.22], [2.2, 3.93, 16.21], [1.25, 6.66, 16.21], [5.08, 3.37, 16.2], [4.11, 6.12, 16.19], [-6.38, 5.56, 16.2], [7.91, 2.82, 16.18], [-2.56, 2.27, 16.14], [-1.91, 5.54, 17.46], [1.87, 2.28, 17.46], [0.93, 5.02, 17.47], [-0.01, 7.75, 17.47], [4.76, 1.72, 17.46], [3.8, 4.48, 17.46], [2.83, 7.21, 17.47], [6.66, 3.92, 17.46], [-3.82, 3.35, 17.46], [-4.79, 6.08, 17.45], [-0.04, 0.06, 17.46], [-0.98, 2.81, 17.46], [-2.23, 3.91, 18.74], [1.55, 0.61, 18.69], [0.6, 3.39, 18.74], [-0.32, 6.11, 18.77], [-3.18, 6.64, 18.69], [3.48, 2.83, 18.69], [2.52, 5.57, 18.77], [6.36, 2.26, 18.74], [5.38, 5.01, 18.74], [-5.11, 4.43, 18.74], [1.57, 8.3, 18.77], [-1.29, 1.16, 18.74], [1.28, 6.64, 1.7], [6.98, 3.38, 1.59], [5.12, 6.64, 1.58], [-6.34, 6.68, 1.54], [-0.65, 3.32, 1.6], [-2.58, 6.63, 1.55], [3.22, 3.32, 1.54], [3.23, 5.52, 4.64], [1.29, 8.83, 4.67], [-2.51, 2.23, 4.74], [-4.46, 5.52, 4.68], [1.31, 2.26, 4.66], [-0.62, 5.53, 4.67], [5.12, 2.2, 4.68], [5.1, 4.38, 7.74], [3.16, 7.72, 7.79], [-0.54, 1.08, 7.72], [-2.49, 4.47, 7.72], [3.21, 1.1, 7.76], [1.32, 4.44, 7.71], [-0.6, 7.7, 7.82], [7.08, 3.31, 10.7], [5.14, 6.54, 10.64], [-6.31, 6.46, 11.07], [-0.72, 3.22, 10.69], [-2.45, 6.61, 11.05], [3.27, 3.32, 11.26], [1.27, 6.6, 11.22], [2.81, 5.27, 9.61]]}, "notes_on_the_results": {"doubts": ["For the Ni interstitial, at the interface: its route along [-101] passes a form with an atom on another element's site, and such routes weren't sought systematically.", "For the Ni interstitial, at the interface: its route along [1-21] passes a form with an atom on another element's site, and such routes weren't sought systematically.", "For the Ni interstitial, in the perfect crystal: its route in any direction passes a form with an atom on another element's site, and such routes weren't sought systematically."]}, "run_times": ["search for forms and paths on the learned potential PET-MAD (190 atoms): 10,749 s on 16 vCPUs (Intel Xeon).", "r²SCAN relaxations of forms, paths and saddles in the DFT code, 20 runs (97 to 190 atoms): 245 to 2,830 s each on 8 vCPUs (AMD EPYC, AMD EPYC 9755, Intel Xeon).", "search for forms and paths on the learned potential PET-MAD, 8 runs (97 to 190 atoms): 4 to 3,344 s each on 8 vCPUs (AMD EPYC).", "r²SCAN single point, with a search for lower electronic states, in the DFT code, 5 runs (190 atoms): 64 to 70 s each on one H100.", "r²SCAN single point, with a search for lower electronic states, in the DFT code, 8 runs (190 atoms): 872 to 2,479 s each on 16 vCPUs (AMD EPYC, AMD EPYC 9755, Intel Xeon, Intel Xeon 6975P-C).", "PBEsol stresses of the perfect crystal, for its lattice, in the DFT code (3 atoms): 6 s on 16 vCPUs (AMD EPYC).", "PBEsol single point, with a search for lower electronic states, in the DFT code, 3 runs (190 atoms): 29 to 34 s each on one H100.", "RPBE stresses of the perfect crystal, for its lattice, in the DFT code (3 atoms): 6 s on 16 vCPUs (AMD EPYC).", "RPBE single point, with a search for lower electronic states, in the DFT code, 3 runs (190 atoms): 34 to 49 s each on one H100.", "r²SCAN single point, with a search for lower electronic states, in the DFT code (189 atoms): 58 s on one H200.", "PBEsol single point, with a search for lower electronic states, in the DFT code (189 atoms): 30 s on one H200.", "RPBE single point, with a search for lower electronic states, in the DFT code (189 atoms): 34 s on one H200.", "r²SCAN single point, with a search for lower electronic states, in the DFT code, 8 runs (96 to 97 atoms): 393 to 501 s each on 8 vCPUs (AMD EPYC).", "PBEsol single point, with a search for lower electronic states, in the DFT code, 3 runs (96 to 97 atoms): 176 to 255 s each on 8 vCPUs (AMD EPYC).", "RPBE single point, with a search for lower electronic states, in the DFT code, 3 runs (96 to 97 atoms): 290 to 334 s each on 8 vCPUs (AMD EPYC)."]}